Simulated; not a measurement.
{"material": "P6₃/mmc Al₅C₃N(0001) on P3₁21 BaZnO₂(10-10)", "family": "junctions of semiconductors and insulators", "design": {"substrate": "BaZnO2", "film": "Al5C3N", "fit": 1}, "method": "One abrupt interface between two stoichiometric slabs in vacuum, at 0 K, with the film strained to the substrate. Indices are on the axes of each space group's standard setting. Each crystal was relaxed beforehand in r²SCAN+rVV10 in VASP. The learned potential PET-MAD ranked its faces and endings, and with D3 chose the arrangement, and but for magnetic metals and some other magnets set the film's thinning and inner displacements and each slab's far face, which DFT holds as they are. r²SCAN+rVV10 in our DFT code (PAW, 480 eV, dipole correction) relaxed up to 6 Å on each side of the interface, and the same atoms of each slab alone, for up to three pairs of endings. The values are those of the pair with the highest work of separation less the cost of its two cuts, which is the potential's less what the bare slabs gain in DFT. Band edges are those of the unstrained bulk crystals in HSE06, plus any spin–orbit shift from r²SCAN in VASP, lined up by the atoms' potentials in each slab's middle, and followed to the interface along any field there.", "check_against_measurements": {"summary": "The valence offsets were compared with published measurements on 103 pairs, whatever face was measured, and the conduction offsets on 40, many of them derived from measured gaps. They were 0.91 and 0.93 eV off (root mean square). Half of the valence offsets were within 0.38 eV, but 19 missed by over 1 eV, and the worst by 3.9 eV. Sorted afterwards, those with a face that is said to be made neutral by a partly filled plane, or with a warning of a field, did no better than predicting no change, and those with a gap of over 6 eV were about 1.2 eV off. The work and the dipole are unchecked. About a fifth of the library was added after this comparison: most of its magnets, ordered alloys and semimetals, every crystal of over 24 atoms, and those with Pr, Nd or a noble gas.", "properties": {"valence offset": {"bar": "missed, with a mean error in a change of 0.92 eV, against a bar of 0.35 and 1.76 for predicting no change", "least_change_taken_as_resolved": "0.95 eV"}, "conduction offset": {"bar": "missed, with a mean error in a change of 0.70 eV, against a bar of 0.35 and 1.42 for predicting no change", "least_change_taken_as_resolved": "0.95 eV"}}}, "warnings": ["Nothing tests how far the two crystals would react in time, or whether this interface could be grown. Other faces, endings or oxygen contents can give very different values."], "substrate": {"formula": "BaZnO2", "space_group": "P3_121", "lattice_lengths_A": [5.863, 5.863, 6.701], "face": "(10-10)", "cells_in_the_ending": 1, "outer_planes_before_relaxing": "ZnO, ZnO at 0.8 Å, BaO at 1.3 Å, O at 2.3 Å", "on_the_relaxed_bare_face": "each element's outermost atom lies at a depth of 0.0 Å for O, 0.3 Å for Zn and 1.1 Å for Ba", "hse06_gap_eV": 3.98, "r2scan_rvv10_gap_without_spin_orbit_coupling_eV": 2.82, "spin_orbit_coupling_included": true, "bare_ionisation_energy_eV": 6.23, "bare_electron_affinity_eV": 2.25}, "film": {"formula": "Al5C3N", "space_group": "P6_3/mmc", "lattice_lengths_A": [3.322, 3.322, 20.757], "face": "(0001)", "cells_in_the_ending": 1, "outer_planes_before_relaxing": "AlC, Al at 2.2 Å", "on_the_relaxed_bare_face": "each element's outermost atom lies at a depth of 0.0 Å for Al, 0.2 Å for C and 8.3 Å for N", "note": "The lattice lengths are the unstrained crystal's, and the bare levels the strained film's.", "hse06_gap_eV": 2.3, "r2scan_rvv10_gap_without_spin_orbit_coupling_eV": 1.8, "spin_orbit_coupling_included": false, "bare_ionisation_energy_eV": 5.03, "bare_electron_affinity_eV": 2.72}, "fit": "4 cells of Al₅C₃N(0001) on 1 of BaZnO₂(10-10), with [1-100] along [1-210], in 39.3 Å² and 120 atoms; the film is strained by +1.9% and +0.9% in the plane and −0.4% along its normal", "values": {"valence_offset_eV": 1.35, "conduction_offset_eV": -0.33, "work_of_separation_J_per_m2": 1.85, "shortest_distance_across_A": 1.84, "interface_dipole_eV": 0.14, "alignment": "straddling (type I), with the lower conduction edge in Al₅C₃N and the higher valence edge in Al₅C₃N"}, "standard_errors": {}, "definitions": {"valence_offset_eV": "The film's valence edge less the substrate's.", "conduction_offset_eV": "The film's conduction edge less the substrate's.", "work_of_separation_J_per_m2": "The energy to part the interface into two relaxed slabs, with the film still strained.", "shortest_distance_across_A": "The shortest distance between an atom of the substrate and one of the film.", "interface_dipole_eV": "How far joining raises the film's levels against the substrate's, from where a common vacuum level puts them."}, "search": ["the learned potential PET-MAD, with D3's dispersion, relaxed 96 placings of 6 pairs of endings, and has a work of separation of 1.91 J/m² for this one", "BaZnO₂ ends, before relaxing and in one cell of its face, in ZnO, ZnO at 0.8 Å, BaO at 1.3 Å, O at 2.3 Å", "Al₅C₃N ends, before relaxing and in one cell of its face, in AlC, Al at 2.2 Å"], "other_endings": ["in the same DFT with Al₅C₃N ending in AlN, AlC at 2.1 Å, which ranks 0.20 J/m² behind: valence offset +2.06 eV, conduction offset +0.38 eV, dipole +1.25 eV and work of separation 1.65 J/m², with a bare ionisation energy of 5.42 eV for Al₅C₃N and Al–O nearest across (its joined cell's furthest atom, of O, moved 0.53 Å)", "in the same DFT with BaZnO₂ ending in O, BaZn at 0.6 Å, O at 1.3 Å, BaO at 2.3 Å, which ranks 0.48 J/m² behind: valence offset +1.80 eV, conduction offset +0.12 eV, dipole +1.46 eV and work of separation 1.40 J/m², with a bare ionisation energy of 5.36 eV for BaZnO₂ and Al–O nearest across (its joined cell's furthest atom, of O, moved 0.89 Å)"], "bonding": "shortest distance across 1.84 Å (Al–O, the film's atom first); contacts within 1.17 times their covalent radii and 0.7 Å of both atoms' shortest: Al–O 5.1 per nm² at 1.84–1.85 Å, C–Zn 2.5 per nm² at 2.03 Å, Al–Zn 2.5 per nm² at 2.63 Å, C–Ba 2.5 per nm² at 3.18 Å, Al–Ba 2.5 per nm² at 3.64 Å", "structure": {"cell_A": [[5.863, 0.0, 0.0], [0.0, 6.701, 0.0], [0.0, 0.0, 53.76]], "symbols": "Ba O O Ba Zn O O Ba Zn O O Zn Ba O O Ba Zn O O Ba Zn O O Zn Ba O O Ba Zn O O Ba Zn O O Zn Ba O O Ba Zn O O Ba Zn O O Zn Al N Al C Al C Al C Al Al N Al C Al C Al C Al Al N Al C Al C Al C Al Al N Al C Al C Al C Al Al N Al C Al C Al C Al Al N Al C Al C Al C Al Al N Al C Al C Al C Al Al N Al C Al C Al C Al", "substrate_atoms": 48, "positions_from_the_learned_potential_A": [[0.97, 6.28, 6.87], [4.53, 0.01, 7.35], [2.1, 4.28, 7.85], [3.74, 2.22, 8.5], [3.48, 5.58, 8.45], [2.03, 0.32, 9.07], [4.24, 4.76, 10.03], [1.03, 4.46, 10.25], [1.18, 1.11, 10.59], [5.34, 1.98, 10.62], [2.44, 2.49, 11.39], [4.15, 3.36, 11.45], [3.94, 0.01, 11.81], [1.31, 6.44, 12.06], [5.04, 4.19, 12.93], [0.9, 2.23, 13.57], [0.5, 5.58, 13.57], [5.04, 0.28, 14.2], [1.33, 4.75, 15.08], [3.94, 4.47, 15.32], [4.15, 1.12, 15.67], [2.42, 1.96, 15.71], [5.35, 2.51, 16.5], [1.22, 3.35, 16.54], [1.01, 0.0, 16.89], [4.26, 6.42, 17.13], [2.11, 4.19, 18.01], [3.84, 2.23, 18.64], [3.43, 5.58, 18.64], [2.11, 0.28, 19.28], [4.26, 4.75, 20.16], [1.01, 4.47, 20.4], [1.22, 1.12, 20.75], [5.35, 1.96, 20.79], [2.44, 2.5, 21.54], [4.14, 3.36, 21.62], [3.96, 0.0, 21.95], [1.32, 6.46, 22.24], [5.07, 4.24, 23.03], [0.88, 2.13, 23.72], [0.55, 5.56, 23.74], [5.02, 0.24, 24.48], [1.55, 4.45, 24.92], [3.94, 4.79, 25.34], [4.29, 1.22, 25.99], [2.36, 1.57, 26.04], [5.31, 2.85, 26.17], [1.35, 3.34, 26.44], [1.33, 6.33, 46.75], [2.31, 4.65, 46.89], [2.31, 4.65, 44.88], [1.33, 6.33, 44.56], [1.33, 6.33, 42.65], [2.3, 4.66, 41.66], [0.34, 4.66, 40.67], [0.35, 4.65, 38.76], [2.29, 4.66, 38.47], [0.34, 4.66, 36.5], [2.29, 4.66, 36.5], [2.29, 4.66, 34.52], [0.34, 4.66, 34.24], [0.37, 4.65, 32.32], [2.31, 4.65, 31.31], [1.34, 6.41, 30.4], [1.33, 6.35, 28.49], [2.32, 4.71, 28.48], [1.33, 2.98, 46.75], [2.31, 1.3, 46.89], [2.31, 1.3, 44.88], [1.33, 2.98, 44.56], [1.33, 2.98, 42.65], [2.3, 1.3, 41.66], [0.34, 1.31, 40.67], [0.35, 1.3, 38.76], [2.29, 1.3, 38.47], [0.34, 1.31, 36.5], [2.29, 1.3, 36.5], [2.29, 1.3, 34.52], [0.34, 1.3, 34.24], [0.3, 1.31, 32.33], [2.3, 1.32, 31.35], [1.31, 2.93, 30.33], [1.33, 3.0, 28.42], [2.27, 1.26, 27.87], [4.26, 1.3, 46.75], [5.24, 6.33, 46.89], [5.24, 6.33, 44.88], [4.26, 1.3, 44.56], [4.26, 1.31, 42.65], [5.23, 6.33, 41.66], [3.27, 6.33, 40.67], [3.28, 6.33, 38.76], [5.22, 6.33, 38.47], [3.28, 6.33, 36.5], [5.22, 6.33, 36.5], [5.22, 6.33, 34.52], [3.28, 6.33, 34.24], [3.29, 6.33, 32.32], [5.23, 6.33, 31.34], [4.21, 1.31, 30.29], [4.24, 1.23, 28.35], [5.27, 6.29, 28.33], [4.26, 4.65, 46.75], [5.24, 2.98, 46.89], [5.24, 2.98, 44.88], [4.26, 4.65, 44.56], [4.26, 4.66, 42.65], [5.23, 2.98, 41.66], [3.27, 2.98, 40.67], [3.28, 2.98, 38.76], [5.22, 2.98, 38.47], [3.28, 2.98, 36.5], [5.22, 2.98, 36.5], [5.22, 2.98, 34.52], [3.28, 2.98, 34.24], [3.26, 2.97, 32.32], [5.23, 2.95, 31.33], [4.31, 4.61, 30.39], [4.26, 4.63, 28.46], [5.18, 2.95, 28.0]], "relaxed_positions_A": [[0.97, 6.28, 6.87], [4.53, 0.01, 7.35], [2.1, 4.28, 7.85], [3.74, 2.22, 8.5], [3.48, 5.58, 8.45], [2.03, 0.32, 9.07], [4.24, 4.76, 10.03], [1.03, 4.46, 10.25], [1.18, 1.11, 10.59], [5.34, 1.98, 10.62], [2.44, 2.49, 11.39], [4.15, 3.36, 11.45], [3.94, 0.01, 11.81], [1.31, 6.44, 12.06], [5.04, 4.19, 12.93], [0.9, 2.23, 13.57], [0.5, 5.58, 13.57], [5.04, 0.28, 14.2], [1.33, 4.75, 15.08], [3.94, 4.47, 15.32], [4.15, 1.12, 15.67], [2.42, 1.96, 15.71], [5.35, 2.51, 16.5], [1.22, 3.35, 16.54], [1.01, 0.0, 16.89], [4.26, 6.42, 17.13], [2.11, 4.19, 18.01], [3.84, 2.23, 18.64], [3.43, 5.58, 18.64], [2.11, 0.28, 19.28], [4.26, 4.75, 20.16], [1.01, 4.47, 20.4], [1.22, 1.12, 20.75], [5.35, 1.96, 20.79], [2.44, 2.5, 21.55], [4.14, 3.36, 21.61], [3.96, 0.0, 21.94], [1.33, 6.45, 22.23], [5.08, 4.24, 23.01], [0.87, 2.15, 23.7], [0.56, 5.57, 23.74], [5.02, 0.24, 24.48], [1.55, 4.44, 24.91], [3.93, 4.77, 25.3], [4.31, 1.21, 26.0], [2.36, 1.58, 26.05], [5.31, 2.85, 26.17], [1.34, 3.33, 26.43], [1.33, 6.32, 46.77], [2.31, 4.65, 46.91], [2.31, 4.65, 44.9], [1.32, 6.32, 44.58], [1.33, 6.33, 42.67], [2.3, 4.65, 41.68], [0.34, 4.65, 40.69], [0.35, 4.65, 38.78], [2.29, 4.65, 38.49], [0.34, 4.65, 36.52], [2.29, 4.65, 36.52], [2.29, 4.65, 34.54], [0.34, 4.65, 34.26], [0.37, 4.65, 32.34], [2.31, 4.65, 31.35], [1.34, 6.4, 30.4], [1.32, 6.36, 28.49], [2.31, 4.71, 28.45], [1.33, 2.97, 46.77], [2.31, 1.3, 46.91], [2.31, 1.3, 44.9], [1.32, 2.97, 44.58], [1.33, 2.97, 42.67], [2.3, 1.3, 41.68], [0.34, 1.3, 40.69], [0.35, 1.3, 38.78], [2.29, 1.3, 38.49], [0.34, 1.3, 36.52], [2.29, 1.3, 36.52], [2.29, 1.3, 34.54], [0.34, 1.3, 34.26], [0.3, 1.31, 32.34], [2.3, 1.32, 31.36], [1.31, 2.93, 30.34], [1.32, 3.0, 28.43], [2.27, 1.27, 27.87], [4.26, 1.3, 46.77], [5.24, 6.32, 46.91], [5.24, 6.32, 44.9], [4.26, 1.3, 44.58], [4.26, 1.3, 42.67], [5.23, 6.33, 41.68], [3.27, 6.33, 40.69], [3.28, 6.32, 38.78], [5.22, 6.32, 38.49], [3.28, 6.33, 36.52], [5.22, 6.33, 36.52], [5.22, 6.32, 34.54], [3.28, 6.32, 34.26], [3.29, 6.33, 32.34], [5.23, 6.33, 31.36], [4.21, 1.3, 30.29], [4.23, 1.24, 28.36], [5.27, 6.29, 28.32], [4.26, 4.65, 46.77], [5.24, 2.97, 46.91], [5.24, 2.97, 44.9], [4.26, 4.65, 44.58], [4.26, 4.65, 42.67], [5.23, 2.97, 41.68], [3.27, 2.97, 40.69], [3.28, 2.97, 38.78], [5.22, 2.97, 38.49], [3.28, 2.98, 36.52], [5.22, 2.97, 36.52], [5.22, 2.97, 34.54], [3.28, 2.97, 34.26], [3.26, 2.96, 32.34], [5.23, 2.95, 31.34], [4.3, 4.61, 30.39], [4.25, 4.64, 28.46], [5.18, 2.95, 28.01]], "largest_force_eV_per_A": 0.064}, "run_times": ["structure search with the learned potential PET-MAD and D3 (120 atoms): 393 s on 16 vCPUs (AMD EPYC).", "r²SCAN+rVV10 potentials and edges of a bulk crystal in our DFT code, 2 runs (12 to 18 atoms): 10 s each on 16 vCPUs (AMD EPYC, Intel Xeon).", "HSE06 band edges of a bulk crystal in our DFT code, 2 runs (12 to 18 atoms): 8 to 13 s each on 16 vCPUs (AMD EPYC).", "r²SCAN+rVV10 relaxation of a slab in our DFT code, 7 runs (48 to 120 atoms): 66 to 532 s each on 16 vCPUs (Intel Xeon).", "r²SCAN+rVV10 single point of a slab in our DFT code, 7 runs (48 to 120 atoms): 37 to 185 s each on 16 vCPUs (Intel Xeon)."]}